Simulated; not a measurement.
{"formula": "Sr3GeO", "space_group": "Imma", "property": "Bader charges", "method": {"name": "r²SCAN+rVV10, with Bader's analysis of the density", "program": "our DFT code", "known_error": "In our tests on over 100 crystals, our DFT code's and VASP's mean charges of an element differed by 0.01 e in the median, and by about 0.3 e at most, in perchlorates, where our DFT code's match a calculation with all the electrons."}, "notes": ["A Bader charge is not an oxidation state: in a salt it's usually smaller, and in an alloy it also counts how the atoms share the space.", "Our own script averages the atoms' charges, and gives any maximum of the density on a bond between two like atoms of a non-metal or metalloid to those atoms.", "The remaining notes are on the crystal's structure and ground state.", "A measured crystal that otherwise matches it is reported with a distortion to a lower symmetry, which the calculated one lacks."], "caution": "The crystal's structure or ground state is in some doubt; see the notes after the results.", "values": {"mean_charges_e": {"Sr": 1.34, "Ge": -2.46, "O": -1.55}, "mean_basin_volumes_Å3": {"Sr": 20.2, "Ge": 50.2, "O": 16.2}}, "structure": {"cell": {"a": 7.086, "b": 10.046, "c": 7.129}, "sites": [["Sr", "4e", 0, 0.25, 0.061], ["Sr", "8g", 0.25, 0.5316, 0.25], ["Ge", "4e", 0, 0.25, 0.5044], ["O", "4a", 0, 0, 0]], "relaxed_in": "r²SCAN+rVV10", "starting_structure": "a guess, made by putting other elements into another crystal's structure, and relaxing or resizing it with learned potentials"}, "ground_state": {"method": "r²SCAN+rVV10", "program": "our DFT code", "energy_above_hull_meV_per_atom": 0, "magnetic_order": "none"}, "notes_on_the_results": {"notes": ["The remaining notes are on the crystal's structure and ground state.", "In r²SCAN+rVV10, a gap as narrow as this crystal's is often half the real one, or less."]}, "run_times": {"this_property": ["Our DFT code, r²SCAN+rVV10 single point with Bader charges (10 atoms, 144 k-points): 20 s on 4 vCPUs (AMD EPYC)."]}}